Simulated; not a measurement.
{"material": "Fm-3m TiN(100) on Pm-3m K₃OI(110)", "family": "metals on semiconductors and insulators", "design": {"substrate": "K3OI", "film": "TiN", "fit": 1}, "method": "One abrupt interface between two stoichiometric slabs in vacuum, at 0 K, with the film strained to the substrate. Indices are on the axes of each space group's standard setting. Each crystal was relaxed beforehand in r²SCAN+rVV10 in VASP. The learned potential PET-MAD ranked its faces and endings, and with D3 chose the arrangement, and but for magnetic metals and some other magnets set the film's thinning and inner displacements and each slab's far face, which DFT holds as they are. r²SCAN+rVV10 in our DFT code (PAW, 480 eV, dipole correction) relaxed up to 6 Å on each side of the interface, and the same atoms of each slab alone, for up to three pairs of endings. The values are those of the pair with the highest work of separation less the cost of its two cuts, which is the potential's less what the bare slabs gain in DFT. Band edges are those of the unstrained bulk crystals in HSE06, plus any spin–orbit shift from r²SCAN in VASP, lined up by the atoms' potentials in each slab's middle, and followed to the interface along any field there.", "check_against_measurements": {"summary": "The barriers were compared with published measurements on 249 pairs, whatever face was measured and with a pair's two barriers related by its measured gap, and were 0.45 eV off for electrons and 0.53 for holes (root mean square), with the largest misses on wide gaps. Their differences between two substrates under one metal beat predicting none, though for electrons only narrowly without the gaps of over 5 eV, but those between two metals on one substrate didn't: they were 0.44 eV off against 0.38, though 70% of those measured at 0.2 eV or more had the right sign. The works were compared with those of 62 pairs, mostly from liquid drops on ceramics or glass and then raised by 28% (the median by which the solid metals' calculated surface energies exceed their liquids' measured surface tensions), and were 0.76 J/m² too high on average, most of all on nitrides, SiC and diamond, and their differences were worse than predicting none (1.04 against 0.54 J/m²). The dipole is unchecked. Where two metals' barriers were calculated to differ by 0.65 eV or more, the measured difference was typically a third of that, so a ranking of metals is the calculation's, and may not hold in real contacts. The 25 electron barriers that were calculated at 0.6 eV or less, with 1.5 eV or more for holes, were 0.5 eV too low on average. About a fifth of the library was added after this comparison: most of its magnets, ordered alloys and semimetals, every crystal of over 24 atoms, and those with Pr, Nd or a noble gas. Eleven electron barriers with those metals, seven of them Cr's, were then 0.77 eV off, or 0.43 without Cr on BN, which was 2.2 eV too low. Three more were stopped unfinished.", "properties": {"electron barrier": {"bar": "missed, with an error in a change of substrate of 0.63 eV, against a bar of 0.40 and 1.31 for predicting no change", "least_change_taken_as_resolved": "0.65 eV"}, "hole barrier": {"bar": "missed, with an error in a change of substrate of 0.80 eV, against a bar of 0.40 and 1.71 for predicting no change", "least_change_taken_as_resolved": "0.8 eV"}}, "failed": {"a barrier's change between two metals on one substrate": "an error of 0.44 eV, against a bar of 0.40 and 0.38 for predicting no change", "work of separation": "an error in a change of 1.04 J/m², against a bar of 0.45 and 0.54 for predicting no change"}}, "known_limit": "Against measurements of liquid metals on crystals with a gap, this method's works of separation did worse than predicting no change. They are those of ideal, clean faces, and can be many times the measured ones, above all on diamond, SiC and nitrides.", "warnings": ["Nothing tests how far the two crystals would react in time, or whether this interface could be grown. Other faces, endings or oxygen contents can give very different values."], "caution": "Some of these results are doubtful; see the notes after them.", "substrate": {"formula": "K3OI", "space_group": "Pm-3m", "lattice_lengths_A": [5.258, 5.258, 5.258], "face": "(110)", "cells_in_the_ending": 1, "outer_planes_before_relaxing": "K, KOI at 1.9 Å (the cut goes through a plane of K₂, and leaves it partly filled, with K)", "on_the_relaxed_bare_face": "each element's outermost atom lies at a depth of 0.0 Å for K, 1.5 Å for I and 1.6 Å for O", "hse06_gap_eV": 2.36, "r2scan_rvv10_gap_without_spin_orbit_coupling_eV": 1.57, "spin_orbit_coupling_included": true, "bare_ionisation_energy_eV": 2.09, "bare_electron_affinity_eV": -0.26}, "film": {"formula": "TiN", "space_group": "Fm-3m", "lattice_lengths_A": [4.233, 4.233, 4.233], "face": "(100)", "cells_in_the_ending": 1, "outer_planes_before_relaxing": "TiN, TiN at 2.1 Å", "on_the_relaxed_bare_face": "each element's outermost atom lies at a depth of 0.0 Å for N and 0.2 Å for Ti", "note": "The lattice lengths are the unstrained crystal's, and the bare levels the strained film's.", "bare_work_function_eV": 2.85}, "fit": "9 cells of TiN(100) on 2 of K₃OI(110), with [02-1] along [1-11], in 78.2 Å² and 158 atoms; the film is strained by +1.4% and −4.4% in the plane and +0.6% along its normal", "values": {"electron_barrier_eV": 1.7, "hole_barrier_eV": 0.65, "work_of_separation_J_per_m2": 0.29, "shortest_distance_across_A": 2.81, "interface_dipole_eV": 1.41}, "standard_errors": {"electron_barrier_eV": 0.2, "hole_barrier_eV": 0.2, "interface_dipole_eV": 0.2}, "definitions": {"electron_barrier_eV": "The substrate's conduction edge less the Fermi level.", "hole_barrier_eV": "The Fermi level less the substrate's valence edge.", "work_of_separation_J_per_m2": "The energy to part the interface into two relaxed slabs, with the film still strained.", "shortest_distance_across_A": "The shortest distance between an atom of the substrate and one of the film.", "interface_dipole_eV": "How far joining raises the film's levels against the substrate's, from where a common vacuum level puts them.", "standard_errors": "Rough allowances for tied endings, a field in a slab, charge in r²SCAN's bands or a semimetal's gap on the k-mesh. They aren't statistical, and leave out the method's own error."}, "search": ["the learned potential PET-MAD, with D3's dispersion, relaxed 32 placings, and has a work of separation of 0.39 J/m² for this one", "K₃OI ends, before relaxing and in one cell of its face, in K, KOI at 1.9 Å (the cut goes through a plane of K₂, and leaves it partly filled, with K)", "TiN ends, before relaxing and in one cell of its face, in TiN, TiN at 2.1 Å"], "other_endings": [], "bonding": "shortest distance across 2.81 Å (N–K, the film's atom first); contacts within 1.17 times their covalent radii and 0.7 Å of both atoms' shortest: N–K 2.6 per nm² at 2.81–2.88 Å, Ti–K 7.7 per nm² at 3.18–4.18 Å", "structure": {"cell_A": [[5.258, 7.436, 0.0], [-5.258, 7.436, 0.0], [0.0, 0.0, 44.8]], "symbols": "K K O I K K K O I K K K O I K K K O I K K K O I K K K O I K K K O I K K K O I K K K O I K K K O I K Ti N Ti N Ti N Ti N Ti N Ti N Ti N Ti N Ti N Ti N Ti N Ti N Ti N Ti N Ti N Ti N Ti N Ti N Ti N Ti N Ti N Ti N Ti N Ti N Ti N Ti N Ti N Ti N Ti N Ti N Ti N Ti N Ti N Ti N Ti N Ti N Ti N Ti N Ti N Ti N Ti N Ti N Ti N Ti N Ti N Ti N Ti N Ti N Ti N Ti N Ti N Ti N Ti N Ti N", "substrate_atoms": 50, "positions_from_the_learned_potential_A": [[2.63, 5.53, 6.85], [0.0, 3.36, 8.41], [2.62, 3.78, 8.48], [0.0, 14.63, 8.43], [-2.63, 9.15, 10.1], [2.63, 5.49, 10.4], [0.0, 0.0, 12.13], [-2.63, 7.44, 12.13], [0.0, 3.72, 12.13], [2.63, 5.58, 13.99], [-2.63, 9.3, 13.99], [0.0, 3.72, 15.84], [2.63, 3.72, 15.84], [0.0, 0.0, 15.84], [-2.63, 9.3, 17.7], [2.63, 5.58, 17.7], [-0.0, 0.06, 19.59], [-2.63, 7.44, 19.52], [0.0, 3.7, 19.52], [2.64, 5.43, 21.25], [-2.63, 9.23, 21.62], [0.0, 3.37, 23.7], [2.63, 3.79, 23.26], [-0.02, 14.75, 23.13], [2.56, 5.82, 24.52], [-2.63, 5.53, 6.85], [0.0, 10.8, 8.41], [-2.63, 3.78, 8.48], [0.0, 7.2, 8.43], [2.62, 9.15, 10.1], [-2.63, 5.49, 10.4], [0.0, 7.44, 12.13], [2.63, 7.44, 12.13], [-0.0, 11.15, 12.13], [-2.63, 5.58, 13.99], [2.63, 9.3, 13.99], [-0.0, 11.15, 15.84], [-2.63, 3.72, 15.84], [0.0, 7.44, 15.84], [2.63, 9.3, 17.7], [-2.63, 5.58, 17.7], [0.01, 7.48, 19.59], [2.63, 7.44, 19.52], [0.0, 11.13, 19.5], [-2.65, 5.43, 21.24], [2.63, 9.23, 21.63], [0.01, 10.9, 23.73], [-2.61, 3.81, 23.27], [0.02, 7.42, 23.11], [-2.57, 5.88, 24.5], [-4.64, 7.72, 37.75], [3.84, 8.14, 37.95], [3.83, 8.14, 35.74], [-4.64, 7.72, 35.76], [-4.64, 7.72, 33.65], [3.84, 8.14, 33.62], [3.83, 8.14, 31.48], [-4.64, 7.72, 31.54], [-4.65, 7.72, 29.41], [3.83, 8.13, 29.38], [3.84, 8.14, 27.39], [-4.63, 7.72, 27.19], [-2.3, 9.37, 37.75], [0.91, 2.35, 37.95], [0.91, 2.35, 35.74], [-2.3, 9.37, 35.76], [-2.3, 9.38, 33.65], [0.91, 2.35, 33.62], [0.91, 2.35, 31.49], [-2.3, 9.38, 31.53], [-2.3, 9.38, 29.42], [0.91, 2.35, 29.38], [0.92, 2.34, 27.39], [-2.3, 9.37, 27.21], [0.04, 11.03, 37.75], [-2.01, 11.44, 37.95], [-2.01, 11.44, 35.74], [0.04, 11.03, 35.76], [0.04, 11.03, 33.65], [-2.01, 11.44, 33.62], [-2.01, 11.44, 31.48], [0.04, 11.03, 31.52], [0.04, 11.02, 29.39], [-2.01, 11.44, 29.38], [-2.0, 11.42, 27.39], [0.04, 11.03, 27.15], [-2.88, 5.24, 37.75], [0.33, 13.09, 37.95], [0.33, 13.09, 35.74], [-2.88, 5.24, 35.76], [-2.88, 5.25, 33.65], [0.33, 13.09, 33.62], [0.33, 13.09, 31.49], [-2.89, 5.24, 31.53], [-2.89, 5.24, 29.4], [0.33, 13.09, 29.39], [0.32, 13.1, 27.4], [-2.88, 5.25, 27.19], [-0.55, 6.9, 37.75], [-2.59, 7.31, 37.95], [-2.59, 7.31, 35.74], [-0.55, 6.9, 35.76], [-0.55, 6.9, 33.65], [-2.59, 7.31, 33.62], [-2.59, 7.31, 31.5], [-0.55, 6.89, 31.54], [-0.55, 6.9, 29.41], [-2.6, 7.31, 29.41], [-2.6, 7.33, 27.43], [-0.56, 6.89, 27.19], [1.79, 8.55, 37.75], [-0.25, 8.96, 37.95], [-0.26, 8.96, 35.74], [1.79, 8.55, 35.76], [1.79, 8.55, 33.65], [-0.25, 8.96, 33.62], [-0.26, 8.96, 31.49], [1.79, 8.55, 31.53], [1.79, 8.55, 29.4], [-0.26, 8.96, 29.38], [-0.26, 8.95, 27.39], [1.79, 8.54, 27.18], [-1.13, 2.76, 37.75], [2.08, 10.62, 37.95], [2.08, 10.61, 35.74], [-1.13, 2.76, 35.76], [-1.13, 2.77, 33.65], [2.08, 10.62, 33.62], [2.08, 10.61, 31.48], [-1.13, 2.76, 31.53], [-1.14, 2.76, 29.4], [2.08, 10.61, 29.36], [2.09, 10.6, 27.36], [-1.12, 2.76, 27.18], [1.21, 4.42, 37.75], [-0.84, 4.83, 37.95], [-0.84, 4.83, 35.74], [1.21, 4.42, 35.76], [1.2, 4.42, 33.65], [-0.84, 4.83, 33.62], [-0.84, 4.83, 31.49], [1.2, 4.42, 31.53], [1.21, 4.41, 29.4], [-0.84, 4.83, 29.39], [-0.83, 4.82, 27.41], [1.21, 4.42, 27.17], [3.54, 6.07, 37.75], [1.5, 6.48, 37.95], [1.5, 6.48, 35.74], [3.54, 6.07, 35.76], [3.54, 6.07, 33.65], [1.5, 6.48, 33.62], [1.49, 6.48, 31.49], [3.54, 6.07, 31.53], [3.54, 6.07, 29.4], [1.49, 6.48, 29.4], [1.48, 6.5, 27.43], [3.54, 6.07, 27.18]], "relaxed_positions_A": [[2.63, 5.53, 6.85], [0.0, 3.36, 8.41], [2.62, 3.78, 8.48], [0.0, 14.63, 8.43], [-2.63, 9.15, 10.1], [2.63, 5.49, 10.4], [0.0, 0.0, 12.13], [-2.63, 7.44, 12.13], [0.0, 3.72, 12.13], [2.63, 5.58, 13.99], [-2.63, 9.3, 13.99], [0.0, 3.72, 15.84], [2.63, 3.72, 15.84], [0.0, 0.0, 15.84], [-2.63, 9.3, 17.7], [2.63, 5.58, 17.7], [-0.0, 0.04, 19.56], [-2.64, 7.44, 19.54], [-0.0, 3.68, 19.52], [2.63, 5.45, 21.23], [-2.64, 9.24, 21.56], [-0.02, 3.38, 23.67], [2.63, 3.8, 23.24], [-0.04, 14.77, 23.12], [2.55, 5.82, 24.51], [-2.63, 5.53, 6.85], [0.0, 10.8, 8.41], [-2.63, 3.78, 8.48], [0.0, 7.2, 8.43], [2.62, 9.15, 10.1], [-2.63, 5.49, 10.4], [0.0, 7.44, 12.13], [2.63, 7.44, 12.13], [0.0, 11.15, 12.13], [-2.63, 5.58, 13.99], [2.63, 9.3, 13.99], [0.0, 11.15, 15.84], [-2.63, 3.72, 15.84], [0.0, 7.44, 15.84], [2.63, 9.3, 17.7], [-2.63, 5.58, 17.7], [-0.0, 7.47, 19.55], [2.63, 7.45, 19.54], [-0.0, 11.12, 19.51], [-2.64, 5.45, 21.23], [2.62, 9.26, 21.56], [-0.0, 10.88, 23.69], [-2.62, 3.82, 23.26], [-0.0, 7.41, 23.07], [-2.6, 5.87, 24.49], [-4.63, 7.71, 37.77], [3.84, 8.13, 37.96], [3.84, 8.13, 35.75], [-4.63, 7.72, 35.77], [-4.63, 7.72, 33.66], [3.84, 8.13, 33.63], [3.84, 8.13, 31.49], [-4.63, 7.72, 31.55], [-4.64, 7.72, 29.44], [3.84, 8.13, 29.38], [3.84, 8.14, 27.39], [-4.63, 7.71, 27.22], [-2.3, 9.37, 37.77], [0.92, 2.35, 37.96], [0.92, 2.34, 35.75], [-2.3, 9.37, 35.77], [-2.3, 9.37, 33.66], [0.92, 2.35, 33.63], [0.92, 2.35, 31.49], [-2.3, 9.37, 31.55], [-2.29, 9.37, 29.44], [0.92, 2.35, 29.38], [0.92, 2.34, 27.4], [-2.3, 9.36, 27.24], [0.04, 11.02, 37.77], [-2.0, 11.43, 37.96], [-2.01, 11.43, 35.75], [0.04, 11.02, 35.77], [0.04, 11.02, 33.66], [-2.0, 11.44, 33.63], [-2.01, 11.43, 31.48], [0.04, 11.02, 31.54], [0.04, 11.02, 29.42], [-2.0, 11.43, 29.38], [-2.01, 11.41, 27.39], [0.04, 11.02, 27.18], [-2.88, 5.24, 37.77], [0.33, 13.09, 37.96], [0.33, 13.09, 35.75], [-2.88, 5.24, 35.77], [-2.88, 5.24, 33.66], [0.33, 13.09, 33.63], [0.33, 13.09, 31.48], [-2.88, 5.24, 31.55], [-2.88, 5.23, 29.43], [0.33, 13.09, 29.38], [0.33, 13.09, 27.4], [-2.88, 5.24, 27.21], [-0.54, 6.89, 37.77], [-2.59, 7.3, 37.96], [-2.59, 7.3, 35.75], [-0.54, 6.89, 35.77], [-0.54, 6.89, 33.66], [-2.59, 7.3, 33.63], [-2.59, 7.3, 31.49], [-0.54, 6.89, 31.55], [-0.55, 6.89, 29.44], [-2.59, 7.3, 29.4], [-2.59, 7.33, 27.43], [-0.55, 6.89, 27.22], [1.79, 8.54, 37.77], [-0.25, 8.96, 37.96], [-0.25, 8.95, 35.75], [1.79, 8.54, 35.77], [1.79, 8.54, 33.66], [-0.25, 8.96, 33.63], [-0.25, 8.96, 31.49], [1.79, 8.54, 31.55], [1.8, 8.55, 29.43], [-0.25, 8.96, 29.38], [-0.25, 8.95, 27.39], [1.79, 8.54, 27.21], [-1.13, 2.76, 37.77], [2.09, 10.61, 37.96], [2.08, 10.61, 35.75], [-1.13, 2.76, 35.77], [-1.13, 2.76, 33.66], [2.09, 10.61, 33.63], [2.09, 10.61, 31.48], [-1.13, 2.76, 31.55], [-1.13, 2.76, 29.43], [2.09, 10.61, 29.37], [2.09, 10.6, 27.36], [-1.12, 2.76, 27.21], [1.21, 4.41, 37.77], [-0.83, 4.82, 37.96], [-0.84, 4.82, 35.75], [1.21, 4.41, 35.77], [1.21, 4.41, 33.66], [-0.83, 4.83, 33.63], [-0.84, 4.82, 31.49], [1.21, 4.41, 31.55], [1.21, 4.41, 29.43], [-0.83, 4.82, 29.39], [-0.83, 4.82, 27.42], [1.21, 4.42, 27.19], [3.55, 6.06, 37.77], [1.5, 6.48, 37.96], [1.5, 6.48, 35.75], [3.55, 6.06, 35.77], [3.55, 6.07, 33.66], [1.5, 6.48, 33.63], [1.5, 6.48, 31.49], [3.55, 6.06, 31.55], [3.54, 6.06, 29.42], [1.5, 6.48, 29.4], [1.48, 6.49, 27.43], [3.54, 6.06, 27.2]], "largest_force_eV_per_A": 0.025}, "notes_on_the_results": {"warnings": ["Alone, the slab of K₃OI has states deep in its gap, as a face that isn't fully reconstructed does. Its bare levels, the dipole and the work may therefore be far from a real surface's, and so may the line-up where the crystals hardly bond.", "The Fermi level has reached r²SCAN's own valence band, whose carriers hold it back, so the barriers are less sure. The edges are read just behind the relaxed atoms."]}, "run_times": ["structure search with the learned potential PET-MAD and D3 (158 atoms): 273 s on 16 vCPUs (AMD EPYC).", "r²SCAN+rVV10 potentials and edges of a bulk crystal in our DFT code (5 atoms): 9 s on 16 vCPUs (AMD EPYC).", "HSE06 band edges of a bulk crystal in our DFT code (5 atoms): 16 s on 16 vCPUs (Intel Xeon).", "r²SCAN+rVV10 relaxation of a slab in our DFT code, 3 runs (50 to 158 atoms): 55 to 361 s each on 16 vCPUs (AMD EPYC, Intel Xeon).", "r²SCAN+rVV10 single point of a slab in our DFT code, 3 runs (50 to 158 atoms): 47 to 495 s each on 16 vCPUs (AMD EPYC, Intel Xeon)."]}